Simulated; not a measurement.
{"material": "Pnnm RuAs₂(001) on P6₃22 SrTa₄O₁₁(10-12)", "family": "junctions of semiconductors and insulators", "design": {"substrate": "SrTa4O11", "film": "RuAs2", "fit": 1}, "method": "One abrupt interface between two stoichiometric slabs in vacuum, at 0 K, with the film strained to the substrate. Indices are on the axes of each space group's standard setting. Each crystal was relaxed beforehand in r²SCAN+rVV10 in VASP. The learned potential PET-MAD ranked its faces and endings, and with D3 chose the arrangement, and but for magnetic metals and some other magnets set the film's thinning and inner displacements and each slab's far face, which DFT holds as they are. r²SCAN+rVV10 in our DFT code (PAW, 480 eV, dipole correction) relaxed up to 6 Å on each side of the interface, and the same atoms of each slab alone, for up to three pairs of endings. The values are those of the pair with the highest work of separation less the cost of its two cuts, which is the potential's less what the bare slabs gain in DFT. That pair's bare substrate is then looked up in a table, made once beforehand, of the slabs that this library's calculations relaxed for the same cut of that face. The lowest in the same cell and on the same k-mesh is taken, unless one on another mesh, or in a smaller cell that tiles this one, is clearly lower. Any with more paired anions is passed over. The table's slab is run as it stands, in this cell and on this k-mesh, and here it's 0.21 J/m² lower than the search's own. So the work of separation, the substrate's bare levels and the dipole are that slab's. The bare film is the search's own, and may not be its lowest. The field that carries the joined cell's band edges to the interface is still fitted with the search's own slab. Band edges are those of the unstrained bulk crystals in HSE06, plus any spin–orbit shift, lined up by the atoms' potentials in each slab's middle, and followed to the interface along any field there. The spin–orbit shifts of SrTa₄O₁₁ and RuAs₂ are from r²SCAN in VASP.", "check_against_measurements": {"summary": "The valence offsets were compared with published measurements on 103 pairs, whatever face was measured, and the conduction offsets on 40, many of them derived from measured gaps. They were 0.91 and 0.93 eV off (root mean square). Half of the valence offsets were within 0.38 eV, but 19 missed by over 1 eV, and the worst by 3.9 eV. Sorted afterwards, those with a face that is said to be made neutral by a partly filled plane, or with a warning of a field, did no better than predicting no change, and those with a gap of over 6 eV were about 1.2 eV off. The work and the dipole are unchecked. About a fifth of the library was added after this comparison: most of its magnets, ordered alloys and semimetals, every crystal of over 24 atoms, and those with Pr, Nd or a noble gas.", "properties": {"valence offset": {"bar": "missed, with a mean error in a change of 0.92 eV, against a bar of 0.35 and 1.76 for predicting no change", "least_change_taken_as_resolved": "0.95 eV"}, "conduction offset": {"bar": "missed, with a mean error in a change of 0.70 eV, against a bar of 0.35 and 1.42 for predicting no change", "least_change_taken_as_resolved": "0.95 eV"}}}, "warnings": ["Only those faces of SrTa₄O₁₁ that have small cells were tried, so it may have one of lower energy.", "Nothing tests how far the two crystals would react in time, or whether this interface could be grown. Other faces, endings or oxygen contents can give very different values."], "caution": "Some of these results are doubtful; see the notes after them.", "substrate": {"formula": "SrTa4O11", "space_group": "P6_322", "lattice_lengths_A": [6.243, 6.243, 12.349], "face": "(10-12)", "cells_in_the_ending": 1, "outer_planes_before_relaxing": "Ta₂O₂, O₃ at 0.5 Å, O₃ at 0.6 Å, SrTaO at 1.0 Å", "on_the_relaxed_bare_face": "each element's outermost atom lies at a depth of 0.0 Å for O, 0.9 Å for Ta and 1.0 Å for Sr", "hse06_gap_eV": 4.9, "r2scan_rvv10_gap_without_spin_orbit_coupling_eV": 4.09, "spin_orbit_coupling_included": true, "bare_ionisation_energy_eV": 7.74, "bare_electron_affinity_eV": 2.84}, "film": {"formula": "RuAs2", "space_group": "Pnnm", "lattice_lengths_A": [5.427, 6.193, 2.992], "face": "(001)", "cells_in_the_ending": 1, "outer_planes_before_relaxing": "RuAs₂, RuAs₂ at 1.5 Å, RuAs₂ at 3.0 Å", "on_the_relaxed_bare_face": "each element's outermost atom lies at a depth of 0.0 Å for As and 0.1 Å for Ru", "note": "The lattice lengths are the unstrained crystal's, and the bare levels the strained film's.", "hse06_gap_eV": 0.94, "r2scan_rvv10_gap_without_spin_orbit_coupling_eV": 0.62, "spin_orbit_coupling_included": true, "bare_ionisation_energy_eV": 5.2, "bare_electron_affinity_eV": 4.25}, "fit": "3 cells of RuAs₂(001) on 1 of SrTa₄O₁₁(10-12), with [010] along [1-210], in 102.5 Å² and 295 atoms; the film is strained by +0.8% and +0.8% in the plane and −0.4% along its normal", "values": {"valence_offset_eV": 2.87, "conduction_offset_eV": -1.09, "work_of_separation_J_per_m2": 1.15, "shortest_distance_across_A": 1.82, "interface_dipole_eV": 0.33, "alignment": "straddling (type I), with the lower conduction edge in RuAs₂ and the higher valence edge in RuAs₂"}, "standard_errors": {}, "definitions": {"valence_offset_eV": "The film's valence edge less the substrate's.", "conduction_offset_eV": "The film's conduction edge less the substrate's.", "work_of_separation_J_per_m2": "The energy to part the interface into two relaxed slabs, with the film still strained.", "shortest_distance_across_A": "The shortest distance between an atom of the substrate and one of the film.", "interface_dipole_eV": "How far joining raises the film's levels against the substrate's, from where a common vacuum level puts them."}, "search": ["the learned potential PET-MAD, with D3's dispersion, relaxed 32 placings of 2 pairs of endings, and has a work of separation of 1.38 J/m² for this one, against its own bare slabs", "SrTa₄O₁₁ ends, before relaxing and in one cell of its face, in Ta₂O₂, O₃ at 0.5 Å, O₃ at 0.6 Å, SrTaO at 1.0 Å", "RuAs₂ ends, before relaxing and in one cell of its face, in RuAs₂, RuAs₂ at 1.5 Å, RuAs₂ at 3.0 Å"], "other_endings": ["with SrTa₄O₁₁ ending in O, Ta₂O₂ at 1.2 Å, O₅ at 1.7 Å, SrTaO at 2.1 Å (the cut goes through a plane of Ta₂O₄, and leaves it partly filled, with O), the search's own cells rank 0.28 J/m² behind in the same DFT, and that pair was taken no further"], "bonding": "shortest distance across 1.82 Å (As–O, the film's atom first); contacts within 1.17 times their covalent radii and 0.7 Å of both atoms' shortest: As–O 2.0 per nm² at 1.82–1.84 Å, Ru–O 3.9 per nm² at 2.05–2.40 Å, As–Ta 2.0 per nm² at 2.43–2.68 Å, Ru–Ta 1.0 per nm² at 2.68 Å, As–Sr 1.0 per nm² at 3.21 Å", "structure": {"cell_A": [[6.243, 0.0, 0.0], [0.0, 16.414, 0.0], [0.0, 0.0, 56.0]], "symbols": "O O Ta Ta O O O O O O Sr Ta O O Ta Ta O O O O Sr Ta O O O O O O Ta Ta O O O O Ta Ta O O O O O O Sr Ta O O Ta Ta O O O O Sr Ta O O O O O O Ta Ta O O O O Ta Ta O O O O O O Sr Ta O O Ta Ta O O O O Sr Ta O O O O O O Ta Ta O O O O Ta Ta O O O O O O Sr Ta O O Ta Ta O O O O Sr Ta O O O O O O Ta Ta O O O O Ta Ta O O O O O O Sr Ta O O Ta Ta O O O O Sr Ta O O O O O O Ta Ta O O Ru As As Ru As As Ru As As Ru As As Ru As As Ru As As Ru As As Ru As As Ru As As Ru As As Ru As As Ru As As Ru As As Ru As As Ru As As Ru As As Ru As As Ru As As Ru As As Ru As As Ru As As Ru As As Ru As As Ru As As Ru As As Ru As As Ru As As Ru As As Ru As As Ru As As Ru As As Ru As As Ru As As Ru As As Ru As As Ru As As Ru As As Ru As As Ru As As Ru As As Ru As As Ru As As Ru As As Ru As As Ru As As", "substrate_atoms": 160, "positions_from_the_learned_potential_A": [[3.48, 1.71, 7.13], [1.03, 11.88, 7.18], [5.02, 1.0, 7.82], [4.05, 9.01, 7.78], [1.61, 6.62, 7.39], [5.71, 9.68, 7.3], [2.03, 14.91, 7.6], [2.36, 3.91, 7.59], [2.35, 9.58, 7.29], [0.56, 1.55, 7.36], [6.18, 13.76, 8.01], [2.9, 5.62, 8.12], [4.24, 7.16, 7.87], [4.69, 15.64, 8.12], [1.99, 2.21, 8.49], [0.98, 10.57, 8.36], [5.01, 1.68, 9.47], [4.03, 9.75, 9.41], [4.74, 4.76, 8.82], [3.97, 13.29, 9.15], [0.04, 6.83, 9.31], [2.9, 14.95, 9.16], [0.76, 3.15, 9.7], [2.2, 11.39, 9.74], [2.4, 0.55, 9.4], [2.2, 5.76, 9.84], [6.0, 11.71, 9.56], [1.38, 14.05, 9.98], [4.13, 11.64, 10.24], [5.05, 3.55, 10.24], [0.55, 9.14, 10.08], [3.09, 3.08, 10.14], [0.0, 4.9, 11.11], [3.66, 15.1, 11.21], [1.98, 4.39, 11.3], [1.06, 12.63, 11.29], [4.73, 10.39, 11.62], [3.09, 12.42, 11.71], [5.22, 2.35, 11.81], [5.61, 7.36, 11.7], [5.46, 13.04, 11.67], [3.9, 4.78, 11.69], [3.14, 0.95, 11.95], [0.03, 9.23, 11.95], [0.96, 10.96, 12.23], [1.58, 2.97, 12.49], [5.36, 5.73, 12.73], [4.01, 13.94, 12.73], [1.58, 5.73, 12.73], [1.54, 13.94, 12.73], [1.58, 8.48, 12.98], [0.96, 0.5, 13.24], [3.12, 10.43, 13.41], [0.0, 2.22, 13.41], [3.89, 6.61, 13.74], [5.47, 14.81, 13.74], [5.63, 4.07, 13.74], [5.28, 9.19, 13.79], [3.12, 15.44, 13.81], [4.67, 1.2, 14.04], [1.12, 15.21, 14.19], [2.0, 7.0, 14.19], [3.74, 12.72, 14.24], [6.24, 6.59, 14.37], [3.12, 8.42, 15.16], [0.62, 2.3, 15.29], [5.13, 8.02, 15.35], [4.24, 16.22, 15.35], [1.54, 13.82, 15.5], [0.0, 15.99, 15.73], [2.16, 5.83, 15.75], [2.35, 0.2, 15.8], [0.77, 8.41, 15.8], [2.5, 10.95, 15.8], [6.24, 4.59, 16.12], [3.12, 12.8, 16.12], [4.08, 14.52, 16.3], [4.7, 6.54, 16.55], [2.23, 9.29, 16.8], [0.89, 1.08, 16.8], [4.7, 9.29, 16.8], [4.66, 1.08, 16.8], [4.7, 12.04, 17.05], [4.08, 4.06, 17.3], [0.0, 13.99, 17.48], [3.12, 5.78, 17.48], [0.77, 10.17, 17.8], [2.35, 1.96, 17.8], [2.5, 7.63, 17.81], [2.16, 12.75, 17.85], [6.24, 2.59, 17.88], [1.54, 4.76, 18.11], [4.24, 2.36, 18.26], [5.13, 10.57, 18.26], [0.62, 16.28, 18.31], [3.12, 10.16, 18.44], [0.0, 11.99, 19.23], [3.74, 5.86, 19.36], [2.0, 11.58, 19.41], [1.12, 3.37, 19.41], [4.67, 0.97, 19.56], [3.12, 3.14, 19.8], [5.28, 9.39, 19.82], [5.63, 14.51, 19.87], [5.47, 3.77, 19.87], [3.89, 11.97, 19.87], [3.12, 8.15, 20.19], [6.24, 16.36, 20.19], [0.96, 1.67, 20.37], [1.58, 10.1, 20.62], [5.36, 12.85, 20.87], [4.01, 4.65, 20.87], [1.58, 12.85, 20.87], [1.54, 4.65, 20.87], [1.58, 15.61, 21.12], [0.97, 7.61, 21.34], [3.13, 1.18, 21.58], [0.0, 9.36, 21.52], [3.89, 13.75, 21.91], [5.48, 5.55, 21.89], [5.6, 11.19, 21.89], [5.29, 16.31, 21.95], [3.13, 6.16, 21.91], [4.7, 8.32, 22.16], [1.14, 5.95, 22.29], [1.99, 14.18, 22.33], [3.76, 3.46, 22.39], [6.24, 13.68, 22.52], [3.12, 15.54, 23.36], [0.73, 9.44, 23.36], [5.14, 15.1, 23.46], [4.28, 6.87, 23.41], [1.6, 4.52, 23.65], [0.06, 6.71, 23.85], [2.12, 12.91, 23.91], [2.6, 1.68, 24.05], [2.4, 7.33, 23.91], [0.83, 15.43, 23.92], [6.19, 11.73, 24.28], [3.12, 3.59, 24.35], [4.21, 5.22, 24.44], [4.62, 13.64, 24.71], [2.28, 0.05, 25.06], [0.9, 8.27, 24.9], [4.71, 16.31, 24.96], [4.69, 8.14, 24.84], [4.97, 2.76, 25.14], [3.91, 11.31, 25.75], [0.18, 4.77, 25.61], [2.98, 13.02, 25.59], [0.72, 0.66, 25.85], [2.44, 8.82, 26.11], [2.61, 14.83, 26.18], [2.45, 3.69, 26.1], [6.24, 9.78, 25.79], [1.19, 12.41, 26.29], [4.29, 9.49, 26.11], [5.13, 1.29, 26.23], [0.43, 7.05, 26.41], [3.27, 1.05, 26.67], [2.9, 13.93, 48.77], [0.65, 2.11, 48.87], [5.16, 14.82, 48.87], [6.03, 0.25, 47.44], [2.08, 15.74, 47.48], [3.74, 1.19, 47.48], [2.91, 13.93, 45.94], [0.63, 2.06, 45.96], [5.19, 14.86, 45.96], [6.03, 0.26, 44.48], [2.07, 15.74, 44.48], [3.74, 1.19, 44.48], [2.9, 13.93, 42.99], [0.62, 2.06, 42.99], [5.19, 14.87, 42.99], [6.03, 0.26, 41.5], [2.07, 15.74, 41.5], [3.74, 1.19, 41.5], [2.9, 13.93, 40.01], [0.62, 2.06, 40.01], [5.19, 14.87, 40.01], [6.03, 0.26, 38.52], [2.07, 15.74, 38.52], [3.74, 1.19, 38.52], [2.9, 13.93, 37.03], [0.62, 2.06, 37.03], [5.19, 14.87, 37.03], [6.03, 0.26, 35.54], [2.07, 15.74, 35.54], [3.74, 1.19, 35.54], [2.9, 13.93, 34.05], [0.62, 2.06, 34.05], [5.19, 14.87, 34.05], [6.02, 0.25, 32.55], [2.07, 15.73, 32.54], [3.73, 1.18, 32.56], [2.91, 13.94, 31.06], [0.6, 2.04, 31.09], [5.19, 14.85, 31.07], [6.0, 0.24, 29.6], [2.05, 15.75, 29.53], [3.69, 1.2, 29.59], [3.04, 14.05, 28.17], [0.52, 2.13, 28.17], [5.28, 14.83, 28.11], [2.9, 2.99, 48.77], [0.65, 7.58, 48.87], [5.16, 3.87, 48.87], [6.03, 5.72, 47.44], [2.08, 4.79, 47.48], [3.74, 6.66, 47.48], [2.91, 2.99, 45.94], [0.63, 7.54, 45.96], [5.19, 3.91, 45.96], [6.03, 5.73, 44.48], [2.07, 4.79, 44.48], [3.74, 6.66, 44.48], [2.9, 2.99, 42.99], [0.62, 7.53, 42.99], [5.19, 3.92, 42.99], [6.03, 5.73, 41.5], [2.07, 4.8, 41.5], [3.74, 6.66, 41.5], [2.9, 2.99, 40.01], [0.62, 7.53, 40.01], [5.19, 3.92, 40.01], [6.03, 5.73, 38.52], [2.07, 4.8, 38.52], [3.74, 6.66, 38.52], [2.9, 2.99, 37.03], [0.62, 7.53, 37.03], [5.19, 3.92, 37.03], [6.03, 5.73, 35.54], [2.07, 4.8, 35.54], [3.74, 6.66, 35.54], [2.9, 2.99, 34.05], [0.62, 7.53, 34.05], [5.19, 3.92, 34.05], [6.02, 5.73, 32.57], [2.07, 4.79, 32.56], [3.73, 6.66, 32.55], [2.88, 2.99, 31.08], [0.63, 7.52, 31.11], [5.18, 3.9, 31.11], [6.03, 5.73, 29.65], [2.09, 4.74, 29.48], [3.73, 6.68, 29.54], [2.89, 2.92, 28.06], [0.66, 7.46, 28.17], [5.09, 3.89, 28.34], [2.9, 8.46, 48.77], [0.65, 13.05, 48.87], [5.16, 9.35, 48.87], [6.03, 11.2, 47.44], [2.08, 10.26, 47.48], [3.74, 12.13, 47.48], [2.91, 8.46, 45.94], [0.63, 13.01, 45.96], [5.19, 9.39, 45.96], [6.03, 11.2, 44.48], [2.07, 10.26, 44.48], [3.74, 12.14, 44.48], [2.9, 8.46, 42.99], [0.62, 13.0, 42.99], [5.19, 9.4, 42.99], [6.03, 11.2, 41.5], [2.07, 10.27, 41.5], [3.74, 12.13, 41.5], [2.9, 8.46, 40.01], [0.62, 13.0, 40.01], [5.19, 9.4, 40.01], [6.03, 11.2, 38.52], [2.07, 10.27, 38.52], [3.74, 12.13, 38.52], [2.9, 8.46, 37.03], [0.62, 13.0, 37.03], [5.19, 9.4, 37.03], [6.03, 11.2, 35.54], [2.07, 10.27, 35.54], [3.74, 12.13, 35.54], [2.9, 8.46, 34.05], [0.62, 13.0, 34.05], [5.19, 9.4, 34.05], [6.04, 11.21, 32.57], [2.08, 10.28, 32.55], [3.74, 12.15, 32.53], [2.9, 8.46, 31.09], [0.64, 13.01, 31.07], [5.21, 9.4, 31.12], [6.1, 11.23, 29.64], [2.13, 10.27, 29.54], [3.82, 12.19, 29.46], [2.9, 8.48, 28.16], [0.82, 12.95, 28.03], [5.24, 9.29, 28.4]], "relaxed_positions_A": [[3.48, 1.71, 7.13], [1.03, 11.88, 7.18], [5.02, 1.0, 7.82], [4.05, 9.01, 7.78], [1.61, 6.62, 7.39], [5.71, 9.68, 7.3], [2.03, 14.91, 7.6], [2.36, 3.91, 7.59], [2.35, 9.58, 7.29], [0.56, 1.55, 7.36], [6.18, 13.76, 8.01], [2.9, 5.62, 8.12], [4.24, 7.16, 7.87], [4.69, 15.64, 8.12], [1.99, 2.21, 8.49], [0.98, 10.57, 8.36], [5.01, 1.68, 9.47], [4.03, 9.75, 9.41], [4.74, 4.76, 8.82], [3.97, 13.29, 9.15], [0.04, 6.83, 9.31], [2.9, 14.95, 9.16], [0.76, 3.15, 9.7], [2.2, 11.39, 9.74], [2.4, 0.55, 9.4], [2.2, 5.76, 9.84], [6.0, 11.71, 9.56], [1.38, 14.05, 9.98], [4.13, 11.64, 10.24], [5.05, 3.55, 10.24], [0.55, 9.14, 10.08], [3.09, 3.08, 10.14], [0.0, 4.9, 11.11], [3.66, 15.1, 11.21], [1.98, 4.39, 11.3], [1.06, 12.63, 11.29], [4.73, 10.39, 11.62], [3.09, 12.42, 11.71], [5.22, 2.35, 11.81], [5.61, 7.36, 11.7], [5.46, 13.04, 11.67], [3.9, 4.78, 11.69], [3.14, 0.95, 11.95], [0.03, 9.23, 11.95], [0.96, 10.96, 12.23], [1.58, 2.97, 12.49], [5.36, 5.73, 12.73], [4.01, 13.94, 12.73], [1.58, 5.73, 12.73], [1.54, 13.94, 12.73], [1.58, 8.48, 12.98], [0.96, 0.5, 13.24], [3.12, 10.43, 13.41], [0.0, 2.22, 13.41], [3.89, 6.61, 13.74], [5.47, 14.81, 13.74], [5.63, 4.07, 13.74], [5.28, 9.19, 13.79], [3.12, 15.44, 13.81], [4.67, 1.2, 14.04], [1.12, 15.21, 14.19], [2.0, 7.0, 14.19], [3.74, 12.72, 14.24], [6.24, 6.59, 14.37], [3.12, 8.42, 15.16], [0.62, 2.3, 15.29], [5.13, 8.02, 15.35], [4.24, 16.22, 15.35], [1.54, 13.82, 15.5], [0.0, 15.99, 15.73], [2.16, 5.83, 15.75], [2.35, 0.2, 15.8], [0.77, 8.41, 15.8], [2.5, 10.95, 15.8], [6.24, 4.59, 16.12], [3.12, 12.8, 16.12], [4.08, 14.52, 16.3], [4.7, 6.54, 16.55], [2.23, 9.29, 16.8], [0.89, 1.08, 16.8], [4.7, 9.29, 16.8], [4.66, 1.08, 16.8], [4.7, 12.04, 17.05], [4.08, 4.06, 17.3], [0.0, 13.99, 17.48], [3.12, 5.78, 17.48], [0.77, 10.17, 17.8], [2.35, 1.96, 17.8], [2.5, 7.63, 17.81], [2.16, 12.75, 17.85], [6.24, 2.59, 17.88], [1.54, 4.76, 18.11], [4.24, 2.36, 18.26], [5.13, 10.57, 18.26], [0.62, 16.28, 18.31], [3.12, 10.16, 18.44], [0.0, 11.99, 19.23], [3.74, 5.86, 19.36], [2.0, 11.58, 19.41], [1.12, 3.37, 19.41], [4.67, 0.97, 19.56], [3.12, 3.14, 19.8], [5.28, 9.39, 19.82], [5.63, 14.51, 19.87], [5.47, 3.77, 19.87], [3.89, 11.97, 19.87], [3.12, 8.15, 20.19], [6.24, 16.36, 20.19], [0.96, 1.67, 20.37], [1.58, 10.1, 20.62], [5.36, 12.85, 20.87], [4.01, 4.65, 20.87], [1.58, 12.85, 20.87], [1.54, 4.65, 20.87], [1.58, 15.61, 21.12], [0.96, 7.59, 21.31], [3.13, 1.17, 21.59], [0.01, 9.35, 21.53], [3.9, 13.75, 21.91], [5.47, 5.56, 21.9], [5.6, 11.18, 21.87], [5.29, 16.3, 21.93], [3.13, 6.16, 21.9], [4.71, 8.32, 22.18], [1.14, 5.95, 22.3], [1.98, 14.18, 22.36], [3.77, 3.46, 22.38], [6.23, 13.67, 22.51], [3.12, 15.57, 23.33], [0.77, 9.42, 23.33], [5.13, 15.09, 23.46], [4.29, 6.85, 23.41], [1.61, 4.52, 23.64], [0.08, 6.69, 23.85], [2.1, 12.96, 23.92], [2.59, 1.69, 24.03], [2.43, 7.34, 23.9], [0.82, 15.44, 23.89], [6.2, 11.74, 24.25], [3.13, 3.57, 24.35], [4.22, 5.21, 24.44], [4.61, 13.64, 24.7], [2.27, 0.05, 25.04], [0.89, 8.26, 24.91], [4.68, 16.31, 24.96], [4.77, 8.1, 24.87], [4.96, 2.76, 25.14], [3.9, 11.25, 25.61], [0.18, 4.75, 25.61], [2.99, 12.99, 25.63], [0.72, 0.69, 25.81], [2.47, 8.73, 26.17], [2.57, 14.85, 26.14], [2.45, 3.69, 26.1], [6.3, 9.78, 25.74], [1.15, 12.4, 26.27], [4.31, 9.49, 26.09], [5.13, 1.28, 26.23], [0.43, 7.02, 26.42], [3.27, 1.06, 26.65], [2.88, 13.95, 48.77], [0.63, 2.12, 48.87], [5.14, 14.83, 48.88], [6.01, 0.27, 47.44], [2.06, 15.75, 47.48], [3.72, 1.2, 47.48], [2.89, 13.95, 45.94], [0.61, 2.08, 45.96], [5.17, 14.87, 45.96], [6.01, 0.27, 44.49], [2.06, 15.75, 44.48], [3.72, 1.21, 44.48], [2.88, 13.95, 42.99], [0.6, 2.07, 42.99], [5.17, 14.88, 42.99], [6.01, 0.27, 41.5], [2.05, 15.75, 41.5], [3.72, 1.2, 41.5], [2.88, 13.95, 40.01], [0.6, 2.07, 40.01], [5.17, 14.88, 40.01], [6.01, 0.27, 38.52], [2.05, 15.75, 38.52], [3.72, 1.2, 38.52], [2.88, 13.95, 37.03], [0.6, 2.07, 37.03], [5.17, 14.88, 37.03], [6.01, 0.27, 35.54], [2.05, 15.75, 35.54], [3.72, 1.2, 35.54], [2.88, 13.95, 34.05], [0.6, 2.07, 34.05], [5.17, 14.88, 34.05], [6.0, 0.27, 32.55], [2.05, 15.74, 32.53], [3.7, 1.19, 32.55], [2.89, 13.98, 31.07], [0.57, 2.03, 31.06], [5.16, 14.87, 31.08], [5.95, 0.24, 29.52], [2.02, 15.73, 29.47], [3.63, 1.18, 29.57], [3.04, 14.01, 28.12], [0.49, 2.17, 28.17], [5.26, 14.82, 28.09], [2.88, 3.0, 48.77], [0.63, 7.59, 48.87], [5.14, 3.89, 48.88], [6.01, 5.74, 47.44], [2.06, 4.81, 47.48], [3.72, 6.68, 47.48], [2.89, 3.0, 45.94], [0.61, 7.55, 45.96], [5.17, 3.93, 45.96], [6.01, 5.74, 44.49], [2.06, 4.81, 44.48], [3.72, 6.68, 44.48], [2.88, 3.0, 42.99], [0.6, 7.54, 42.99], [5.17, 3.94, 42.99], [6.01, 5.74, 41.5], [2.05, 4.81, 41.5], [3.72, 6.67, 41.5], [2.88, 3.0, 40.01], [0.6, 7.54, 40.01], [5.17, 3.94, 40.01], [6.01, 5.74, 38.52], [2.05, 4.81, 38.52], [3.72, 6.67, 38.52], [2.88, 3.0, 37.03], [0.6, 7.54, 37.03], [5.17, 3.94, 37.03], [6.01, 5.74, 35.54], [2.05, 4.81, 35.54], [3.72, 6.67, 35.54], [2.88, 3.0, 34.05], [0.6, 7.54, 34.05], [5.17, 3.94, 34.05], [6.0, 5.73, 32.55], [2.04, 4.8, 32.55], [3.71, 6.66, 32.57], [2.85, 3.0, 31.06], [0.61, 7.54, 31.11], [5.14, 3.9, 31.13], [5.98, 5.75, 29.62], [2.04, 4.77, 29.47], [3.7, 6.72, 29.56], [2.86, 2.95, 28.06], [0.57, 7.5, 28.17], [5.06, 3.89, 28.39], [2.88, 8.48, 48.77], [0.63, 13.06, 48.87], [5.14, 9.36, 48.88], [6.01, 11.21, 47.44], [2.06, 10.28, 47.48], [3.72, 12.15, 47.48], [2.89, 8.48, 45.94], [0.61, 13.02, 45.96], [5.17, 9.4, 45.96], [6.01, 11.21, 44.49], [2.06, 10.28, 44.48], [3.72, 12.15, 44.48], [2.88, 8.48, 42.99], [0.6, 13.02, 42.99], [5.17, 9.41, 42.99], [6.01, 11.22, 41.5], [2.05, 10.28, 41.5], [3.72, 12.14, 41.5], [2.88, 8.48, 40.01], [0.6, 13.02, 40.01], [5.17, 9.41, 40.01], [6.01, 11.22, 38.52], [2.05, 10.28, 38.52], [3.72, 12.14, 38.52], [2.88, 8.48, 37.03], [0.6, 13.02, 37.03], [5.17, 9.41, 37.03], [6.01, 11.22, 35.54], [2.05, 10.28, 35.54], [3.72, 12.14, 35.54], [2.88, 8.48, 34.05], [0.6, 13.02, 34.05], [5.17, 9.41, 34.05], [6.02, 11.23, 32.58], [2.06, 10.3, 32.57], [3.72, 12.17, 32.52], [2.89, 8.46, 31.12], [0.62, 13.03, 31.08], [5.19, 9.42, 31.13], [6.09, 11.22, 29.66], [2.13, 10.29, 29.6], [3.82, 12.17, 29.42], [2.82, 8.5, 28.17], [0.83, 12.89, 28.02], [5.19, 9.34, 28.35]], "largest_force_eV_per_A": 0.014}, "notes_on_the_results": {"warnings": ["Alone, the slab of RuAs₂ has states deep in its gap, as a face that isn't fully reconstructed does. Its bare levels, the dipole and the work may therefore be far from a real surface's, and so may the line-up where the crystals hardly bond.", "The joined cell has next to no gap in r²SCAN, so the offsets depend on how the states there are filled.", "Alone, the slab of SrTa₄O₁₁ has rearranged, moving an atom of O by 2.0 Å. Its bare levels are that slab's, and the work is measured against it.", "The method joins the film to the table's slab again only where under 0.5 J/m² of work is left, so this joined cell is the search's own, and may not be the lowest. A lower one would have a higher work, and could have another line-up and dipole.", "The comparison with measurements had each search's own bare slabs and joined cell, so it doesn't test a work that is found this way.", "The comparison with measurements had no search of the whole zone, and took every spin–orbit shift from r²SCAN, so it doesn't test how the edges of RuAs₂ are found here."]}, "run_times": ["structure search with the learned potential PET-MAD and D3 (295 atoms): 1,005 s on 16 vCPUs (Intel Xeon).", "r²SCAN+rVV10 potentials and edges of a bulk crystal in our DFT code, 2 runs (6 to 32 atoms): 9 s each on 16 vCPUs (AMD EPYC).", "HSE06 band edges of a bulk crystal in our DFT code (32 atoms): 24 s on 60 vCPUs (AMD EPYC).", "HSE06 band edges of a bulk crystal in our DFT code (6 atoms): 8 s on 16 vCPUs (AMD EPYC).", "r²SCAN+rVV10 relaxation of a slab in our DFT code, 2 runs (295 atoms): 2,363 to 3,318 s each on 60 vCPUs (AMD EPYC, Intel Xeon).", "r²SCAN+rVV10 single point of a slab in our DFT code, 2 runs (295 atoms): 390 to 586 s each on 60 vCPUs (AMD EPYC, Intel Xeon).", "r²SCAN+rVV10 relaxation of a slab in our DFT code, 3 runs (135 to 160 atoms): 212 to 712 s each on 16 vCPUs (AMD EPYC, Intel Xeon).", "r²SCAN+rVV10 single point of a slab in our DFT code, 3 runs (135 to 160 atoms): 179 to 278 s each on 16 vCPUs (AMD EPYC, Intel Xeon).", "r²SCAN+rVV10 single point of the table's slab in our DFT code (160 atoms): 156 s on 16 vCPUs (Intel Xeon).", "HSE06 band edges of SrTa₄O₁₁, at listed points and over the zone, in our DFT code (32 atoms): 130 s on 16 vCPUs (Intel Xeon).", "HSE06 band edges of RuAs₂, at listed points and over the zone, in our DFT code (6 atoms): 20 s on 16 vCPUs (Intel Xeon)."]}